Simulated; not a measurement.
{"material": "P6/mmm YSi₂(10-10) on P2₁/c HfO₂(111)", "family": "metals on semiconductors and insulators", "design": {"substrate": "HfO2", "film": "YSi2 P6/mmm", "fit": 1}, "method": "One abrupt interface between two stoichiometric slabs in vacuum, at 0 K, with the film strained to the substrate. Each crystal was relaxed beforehand in r²SCAN+rVV10 in VASP. The learned potential PET-MAD ranked its faces and endings, and with D3 chose the arrangement, and but for a ferromagnet set the film's thinning and inner displacements and each slab's far face, which DFT holds as they are. r²SCAN+rVV10 in our DFT code (PAW, 480 eV, dipole correction) relaxed up to 6 Å on each side of the interface, and the same atoms of each slab alone, for up to three pairs of endings. The values are those of the pair with the highest work of separation less what its two cuts cost in the potential. Band edges are those of the unstrained bulk crystals in HSE06, plus any spin–orbit shift from r²SCAN in VASP, lined up by the atoms' potentials in each slab's middle, and followed to the interface along any field there.", "check_against_measurements": {"summary": "The barriers were compared with published measurements on 249 pairs, whatever face was measured and with a pair's two barriers related by its measured gap, and were 0.45 eV off for electrons and 0.53 for holes (root mean square), with the largest misses on wide gaps. Their differences between two substrates under one metal beat predicting none, though for electrons only narrowly without the gaps of over 5 eV, but those between two metals on one substrate didn't: they were 0.44 eV off against 0.38, though 70% of those measured at 0.2 eV or more had the right sign. The works were compared with those of 62 pairs, mostly from liquid drops on ceramics or glass and then raised by 28% (the median by which the solid metals' calculated surface energies exceed their liquids' measured surface tensions), and were 0.76 J/m² too high on average, most of all on nitrides, SiC and diamond, and their differences were worse than predicting none (1.04 against 0.54 J/m²). The dipole is unchecked. Where two metals' barriers were calculated to differ by 0.65 eV or more, the measured difference was typically a third of that, so a ranking of metals is the calculation's, and may not hold in real contacts. The 25 electron barriers that were calculated at 0.6 eV or less, with 1.5 eV or more for holes, were 0.5 eV too low on average. About a fifth of the library was added after this comparison: most of its magnets, ordered alloys and semimetals, every crystal of over 24 atoms, and those with Pr, Nd or a noble gas. Eleven electron barriers with those metals, seven of them Cr's, were then 0.77 eV off, or 0.43 without Cr on BN, which was 2.2 eV too low. Three more were stopped unfinished.", "properties": {"electron barrier": {"bar": "missed, with an error in a change of substrate of 0.63 eV, against a bar of 0.40 and 1.31 for predicting no change", "least_change_taken_as_resolved": "0.65 eV"}, "hole barrier": {"bar": "missed, with an error in a change of substrate of 0.80 eV, against a bar of 0.40 and 1.71 for predicting no change", "least_change_taken_as_resolved": "0.8 eV"}}, "failed": {"a barrier's change between two metals on one substrate": "an error of 0.44 eV, against a bar of 0.40 and 0.38 for predicting no change", "work of separation": "an error in a change of 1.04 J/m², against a bar of 0.45 and 0.54 for predicting no change"}}, "known_limit": "Against measurements of liquid metals on crystals with a gap, this method's works of separation did worse than predicting no change. They are those of ideal, clean faces, and can be many times the measured ones, above all on diamond, SiC and nitrides.", "warnings": ["Nothing tests whether the two crystals would react, or whether this interface could be grown. Other faces, endings or oxygen contents can give very different values."], "caution": "Some of these results are doubtful; see the notes after them.", "substrate": {"formula": "HfO2", "space_group": "P2_1/c", "lattice_lengths_A": [5.093, 5.17, 5.267], "face": "(111)", "cells_in_the_ending": 1, "outer_planes_before_relaxing": "O₂, O₂ at 0.6 Å, Hf₃ at 1.1 Å, Hf at 1.3 Å", "hse06_gap_eV": 5.67, "spin_orbit_coupling_included": true, "bare_ionisation_energy_eV": 8.06, "bare_electron_affinity_eV": 2.4}, "film": {"formula": "YSi2", "space_group": "P6/mmm", "lattice_lengths_A": [4.067, 4.067, 3.975], "face": "(10-10)", "cells_in_the_ending": 1, "outer_planes_before_relaxing": "Si, Y at 1.2 Å, Si at 2.3 Å", "bare_work_function_eV": 4.61}, "fit": "6 cells of YSi₂(10-10) on 2 of HfO₂(111), with [0001] along [10-1], in 97.4 Å² and 240 atoms; the film is strained by +1.4% and −1.0% in the plane and −0.4% along its normal", "values": {"electron_barrier_eV": 1.5, "hole_barrier_eV": 4.16, "work_of_separation_J_per_m2": 0.87, "shortest_distance_across_A": 1.74, "interface_dipole_eV": 0.71}, "standard_errors": {}, "definitions": {"electron_barrier_eV": "The substrate's conduction edge less the Fermi level.", "hole_barrier_eV": "The Fermi level less the substrate's valence edge.", "work_of_separation_J_per_m2": "The energy to part the interface into two relaxed slabs, with the film still strained.", "shortest_distance_across_A": "The shortest distance between an atom of the substrate and one of the film.", "interface_dipole_eV": "How far joining raises the film's levels against the substrate's, from where a common vacuum level puts them."}, "search": ["the learned potential PET-MAD, with D3's dispersion, relaxed 32 placings, and has a work of separation of 0.91 J/m² for this one", "HfO₂ ends, before relaxing and in one cell of its face, in O₂, O₂ at 0.6 Å, Hf₃ at 1.1 Å, Hf at 1.3 Å", "YSi₂ ends, before relaxing and in one cell of its face, in Si, Y at 1.2 Å, Si at 2.3 Å"], "other_endings": [], "bonding": "shortest distance across 1.74 Å (Si–O, the film's atom first); contacts within 1.17 times their covalent radii and 0.7 Å of both atoms' shortest: Si–O 3.1 per nm² at 1.74–1.79 Å, Y–O 3.1 per nm² at 2.35–2.46 Å, Si–Hf 4.1 per nm² at 2.83–3.19 Å, Y–Hf 1.0 per nm² at 3.92 Å", "structure": {"cell_A": [[4.178, 6.707, 0.0], [-10.337, 6.707, 0.0], [0.0, 0.0, 48.0]], "symbols": "O O O O Hf Hf Hf Hf O O O O O O O O Hf Hf Hf Hf O O O O O O O O Hf Hf Hf Hf O O O O O O O O Hf Hf Hf Hf O O O O O O O O Hf Hf Hf Hf O O O O O O O O Hf Hf Hf Hf O O O O O O O O Hf Hf Hf Hf O O O O O O O O Hf Hf Hf Hf O O O O O O O O Hf Hf Hf Hf O O O O O O O O Hf Hf Hf Hf O O O O O O O O Hf Hf Hf Hf O O O O O O O O Hf Hf Hf Hf O O O O O O O O Hf Hf Hf Hf O O O O O O O O Hf Hf Hf Hf O O O O Si Y Si Si Y Si Si Y Si Si Y Si Si Y Si Si Y Si Si Y Si Si Y Si Si Y Si Si Y Si Si Y Si Si Y Si Si Y Si Si Y Si Si Y Si Si Y Si Si Y Si Si Y Si Si Y Si Si Y Si Si Y Si Si Y Si Si Y Si Si Y Si", "substrate_atoms": 168, "positions_from_the_learned_potential_A": [[-4.29, 8.12, 7.43], [-7.19, 8.81, 7.68], [-2.01, 6.27, 7.74], [1.47, 5.43, 7.94], [3.31, 6.42, 8.37], [-7.52, 6.84, 8.43], [-5.31, 9.34, 8.62], [1.73, 3.39, 8.7], [-6.69, 10.98, 9.02], [-0.32, 3.4, 9.07], [-5.61, 7.57, 9.55], [-8.55, 8.25, 9.68], [-0.54, 5.86, 10.2], [3.81, 6.52, 10.4], [1.66, 4.09, 10.63], [-5.29, 9.81, 10.82], [-0.35, 4.08, 11.14], [-6.78, 11.27, 11.26], [-8.84, 7.26, 11.42], [-4.97, 7.73, 11.54], [-0.0, 2.0, 11.86], [-6.95, 7.68, 12.05], [-1.89, 5.28, 12.26], [2.54, 5.98, 12.52], [-7.28, 10.24, 12.97], [0.25, 4.25, 13.23], [-5.04, 8.6, 13.46], [-8.91, 7.53, 13.64], [-7.01, 8.5, 14.0], [-0.06, 2.28, 14.09], [2.09, 4.95, 14.24], [-1.29, 5.45, 14.32], [0.61, 6.42, 14.68], [-6.34, 12.05, 14.86], [1.79, 2.99, 15.09], [-1.02, 3.71, 15.35], [-0.51, 1.23, 15.78], [-6.41, 8.66, 16.04], [-1.35, 6.31, 16.27], [2.04, 5.24, 16.45], [-6.4, 12.91, 16.81], [0.55, 6.7, 16.9], [-4.56, 9.37, 17.05], [-7.94, 9.86, 17.13], [-6.05, 10.83, 17.49], [0.42, 3.05, 17.67], [-4.86, 7.41, 17.9], [-7.68, 8.12, 18.16], [0.09, 5.65, 18.59], [-2.72, 6.36, 18.85], [2.33, 4.02, 19.08], [-4.62, 9.65, 19.26], [0.36, 3.91, 19.62], [-6.11, 11.11, 19.71], [-8.13, 7.07, 19.86], [-4.26, 7.56, 19.94], [0.72, 1.83, 20.3], [-6.23, 7.46, 20.48], [-1.18, 5.11, 20.71], [3.27, 5.83, 20.97], [-6.55, 10.07, 21.44], [0.97, 4.08, 21.68], [-4.31, 8.36, 21.96], [-8.18, 7.35, 22.09], [-6.3, 8.31, 22.41], [0.65, 2.1, 22.47], [2.79, 4.79, 22.64], [-0.6, 5.29, 22.76], [1.29, 6.22, 23.17], [-5.66, 11.94, 23.32], [-7.83, 9.52, 23.54], [-0.38, 3.5, 23.7], [0.2, 1.05, 24.17], [-5.74, 8.43, 24.51], [-0.59, 5.99, 24.92], [2.69, 5.02, 24.93], [-2.62, 6.0, 25.38], [1.3, 6.51, 25.38], [-0.85, 2.46, 25.37], [-7.2, 9.67, 25.5], [-5.42, 10.66, 25.73], [1.09, 2.82, 26.08], [-4.24, 7.26, 26.38], [-7.07, 7.97, 26.74], [-1.21, 1.41, 7.43], [0.07, 8.81, 7.68], [-9.27, 6.27, 7.74], [-5.79, 5.43, 7.94], [-3.95, 6.42, 8.37], [-0.26, 6.84, 8.43], [-2.23, 2.63, 8.62], [-1.34, 10.1, 8.7], [-3.61, 4.27, 9.02], [-3.4, 10.11, 9.07], [1.65, 7.57, 9.55], [-1.29, 8.25, 9.68], [-7.8, 5.86, 10.2], [-3.44, 6.52, 10.4], [-5.6, 4.09, 10.63], [-2.21, 3.1, 10.82], [-3.43, 10.79, 11.14], [-3.7, 4.56, 11.26], [-1.58, 7.26, 11.42], [2.29, 7.73, 11.54], [-3.08, 8.71, 11.86], [0.3, 7.68, 12.05], [-4.97, 11.99, 12.26], [-4.71, 5.98, 12.52], [-4.2, 3.53, 12.97], [-2.83, 10.95, 13.23], [-1.96, 1.9, 13.46], [-1.65, 7.53, 13.64], [0.25, 8.5, 14.0], [-3.14, 8.99, 14.09], [-5.16, 4.95, 14.24], [-4.37, 12.15, 14.32], [-6.65, 6.42, 14.68], [-3.26, 5.34, 14.86], [-1.29, 9.7, 15.09], [-4.1, 10.42, 15.35], [-3.59, 7.94, 15.78], [0.85, 8.66, 16.04], [-8.61, 6.31, 16.27], [-5.22, 5.24, 16.45], [-3.32, 6.2, 16.81], [-6.71, 6.7, 16.9], [-1.48, 2.66, 17.05], [-0.69, 9.86, 17.13], [-2.97, 4.12, 17.49], [-2.66, 9.75, 17.67], [2.4, 7.41, 17.9], [-0.42, 8.12, 18.16], [-7.17, 5.65, 18.59], [-5.8, 13.07, 18.85], [-4.93, 4.02, 19.08], [-1.54, 2.94, 19.26], [-2.72, 10.62, 19.62], [-3.03, 4.4, 19.71], [-0.88, 7.07, 19.86], [-1.18, 0.86, 19.94], [-2.36, 8.53, 20.3], [1.03, 7.46, 20.48], [-4.26, 11.82, 20.71], [-3.99, 5.83, 20.97], [-3.45, 3.38, 21.46], [-2.12, 10.76, 21.71], [-1.25, 1.68, 21.91], [-0.93, 7.36, 22.12], [0.96, 8.32, 22.42], [-2.43, 8.81, 22.55], [-4.43, 4.81, 22.66], [-7.85, 5.26, 22.75], [-5.96, 6.23, 23.14], [-2.57, 5.33, 23.35], [-0.57, 9.57, 23.57], [-3.45, 10.22, 23.79], [-2.77, 7.82, 24.38], [1.46, 8.39, 24.53], [-7.9, 6.13, 24.78], [-4.55, 5.09, 24.94], [-5.72, 12.74, 25.25], [-5.97, 6.54, 25.31], [-3.79, 9.23, 25.55], [-4.21, 3.04, 25.56], [-2.35, 3.9, 25.68], [-1.99, 9.9, 26.26], [3.15, 7.28, 26.28], [0.21, 7.98, 26.75], [-8.82, 7.66, 40.57], [2.93, 7.1, 39.5], [-1.91, 3.19, 38.3], [-0.2, 2.06, 37.11], [1.21, 8.21, 35.91], [-0.2, 2.06, 34.79], [-8.81, 7.65, 33.63], [2.94, 7.09, 32.51], [-1.84, 3.08, 31.29], [-0.06, 2.09, 29.77], [1.3, 8.18, 28.92], [0.53, 3.17, 27.69], [-5.37, 5.42, 40.57], [-3.96, 11.57, 39.5], [-8.81, 7.66, 38.3], [-7.09, 6.53, 37.11], [-5.68, 12.68, 35.91], [-7.09, 6.53, 34.79], [-5.36, 5.42, 33.63], [-3.93, 11.58, 32.52], [-8.83, 7.68, 31.26], [-7.08, 6.49, 29.98], [-5.77, 12.67, 29.14], [-7.56, 6.5, 27.62], [-1.93, 3.19, 40.57], [-0.51, 9.33, 39.5], [-5.36, 5.42, 38.3], [-3.64, 4.3, 37.11], [-2.23, 10.45, 35.91], [-3.64, 4.3, 34.79], [-1.92, 3.18, 33.63], [-0.52, 9.33, 32.52], [-5.4, 5.44, 31.29], [-3.69, 4.24, 30.29], [-2.14, 10.46, 28.46], [-3.49, 4.36, 28.04], [-6.73, 11.01, 40.57], [0.84, 3.74, 39.5], [0.18, 6.54, 38.3], [1.89, 5.42, 37.11], [-0.88, 4.86, 35.91], [1.89, 5.42, 34.79], [-6.72, 11.01, 33.63], [0.85, 3.72, 32.49], [0.09, 6.66, 31.3], [1.85, 5.45, 30.27], [-1.0, 4.94, 29.24], [1.79, 5.15, 27.97], [-3.28, 8.78, 40.57], [-6.05, 8.22, 39.5], [-6.72, 11.01, 38.3], [-5.0, 9.89, 37.11], [-7.77, 9.33, 35.91], [-5.0, 9.89, 34.79], [-3.28, 8.77, 33.63], [-6.03, 8.19, 32.49], [-6.66, 10.99, 31.34], [-4.82, 9.89, 30.28], [-7.46, 9.26, 29.19], [-4.97, 10.14, 28.0], [0.16, 6.54, 40.57], [-2.6, 5.98, 39.5], [-3.27, 8.78, 38.3], [-1.55, 7.65, 37.11], [-4.32, 7.09, 35.91], [-1.55, 7.65, 34.79], [0.17, 6.54, 33.63], [-2.6, 5.96, 32.51], [-3.15, 8.7, 31.29], [-1.5, 7.8, 29.83], [-4.29, 7.19, 28.66], [-1.24, 7.3, 27.58]], "relaxed_positions_A": [[-4.29, 8.12, 7.43], [-7.19, 8.81, 7.68], [-2.01, 6.27, 7.74], [1.47, 5.43, 7.94], [3.31, 6.42, 8.37], [-7.52, 6.84, 8.43], [-5.31, 9.34, 8.62], [1.73, 3.39, 8.7], [-6.69, 10.98, 9.02], [-0.32, 3.4, 9.07], [-5.61, 7.57, 9.55], [-8.55, 8.25, 9.68], [-0.54, 5.86, 10.2], [3.81, 6.52, 10.4], [1.66, 4.09, 10.63], [-5.29, 9.81, 10.82], [-0.35, 4.08, 11.14], [-6.78, 11.27, 11.26], [-8.84, 7.26, 11.42], [-4.97, 7.73, 11.54], [-0.0, 2.0, 11.86], [-6.95, 7.68, 12.05], [-1.89, 5.28, 12.26], [2.54, 5.98, 12.52], [-7.28, 10.24, 12.97], [0.25, 4.25, 13.23], [-5.04, 8.6, 13.46], [-8.91, 7.53, 13.64], [-7.01, 8.5, 14.0], [-0.06, 2.28, 14.09], [2.09, 4.95, 14.24], [-1.29, 5.45, 14.32], [0.61, 6.42, 14.68], [-6.34, 12.05, 14.86], [1.79, 2.99, 15.09], [-1.02, 3.71, 15.35], [-0.51, 1.23, 15.78], [-6.41, 8.66, 16.04], [-1.35, 6.31, 16.27], [2.04, 5.24, 16.45], [-6.4, 12.91, 16.81], [0.55, 6.7, 16.9], [-4.56, 9.37, 17.05], [-7.94, 9.86, 17.13], [-6.05, 10.83, 17.49], [0.42, 3.05, 17.67], [-4.86, 7.41, 17.9], [-7.68, 8.12, 18.16], [0.09, 5.65, 18.59], [-2.72, 6.36, 18.85], [2.33, 4.02, 19.08], [-4.62, 9.65, 19.26], [0.36, 3.91, 19.62], [-6.11, 11.11, 19.71], [-8.13, 7.07, 19.86], [-4.26, 7.56, 19.94], [0.72, 1.83, 20.3], [-6.23, 7.46, 20.48], [-1.18, 5.11, 20.71], [3.27, 5.83, 20.97], [-6.55, 10.06, 21.41], [0.98, 4.08, 21.65], [-4.31, 8.39, 21.93], [-8.18, 7.36, 22.06], [-6.3, 8.31, 22.43], [0.66, 2.11, 22.48], [2.79, 4.79, 22.65], [-0.61, 5.3, 22.79], [1.3, 6.23, 23.14], [-5.65, 11.94, 23.26], [-7.81, 9.52, 23.53], [-0.37, 3.51, 23.68], [0.2, 1.05, 24.12], [-5.74, 8.43, 24.51], [-0.59, 6.01, 24.88], [2.7, 5.03, 24.88], [-2.62, 6.0, 25.42], [1.31, 6.51, 25.38], [-0.86, 2.47, 25.36], [-7.17, 9.68, 25.51], [-5.39, 10.7, 25.65], [1.11, 2.86, 25.93], [-4.25, 7.24, 26.39], [-7.11, 7.95, 26.71], [-1.21, 1.41, 7.43], [0.07, 8.81, 7.68], [-9.27, 6.27, 7.74], [-5.79, 5.43, 7.94], [-3.95, 6.42, 8.37], [-0.26, 6.84, 8.43], [-2.23, 2.63, 8.62], [-1.34, 10.1, 8.7], [-3.61, 4.27, 9.02], [-3.4, 10.11, 9.07], [1.65, 7.57, 9.55], [-1.29, 8.25, 9.68], [-7.8, 5.86, 10.2], [-3.44, 6.52, 10.4], [-5.6, 4.09, 10.63], [-2.21, 3.1, 10.82], [-3.43, 10.79, 11.14], [-3.7, 4.56, 11.26], [-1.58, 7.26, 11.42], [2.29, 7.73, 11.54], [-3.08, 8.71, 11.86], [0.3, 7.68, 12.05], [-4.97, 11.99, 12.26], [-4.71, 5.98, 12.52], [-4.2, 3.53, 12.97], [-2.83, 10.95, 13.23], [-1.96, 1.9, 13.46], [-1.65, 7.53, 13.64], [0.25, 8.5, 14.0], [-3.14, 8.99, 14.09], [-5.16, 4.95, 14.24], [-4.37, 12.15, 14.32], [-6.65, 6.42, 14.68], [-3.26, 5.34, 14.86], [-1.29, 9.7, 15.09], [-4.1, 10.42, 15.35], [-3.59, 7.94, 15.78], [0.85, 8.66, 16.04], [-8.61, 6.31, 16.27], [-5.22, 5.24, 16.45], [-3.32, 6.2, 16.81], [-6.71, 6.7, 16.9], [-1.48, 2.66, 17.05], [-0.69, 9.86, 17.13], [-2.97, 4.12, 17.49], [-2.66, 9.75, 17.67], [2.4, 7.41, 17.9], [-0.42, 8.12, 18.16], [-7.17, 5.65, 18.59], [-5.8, 13.07, 18.85], [-4.93, 4.02, 19.08], [-1.54, 2.94, 19.26], [-2.72, 10.62, 19.62], [-3.03, 4.4, 19.71], [-0.88, 7.07, 19.86], [-1.18, 0.86, 19.94], [-2.36, 8.53, 20.3], [1.03, 7.46, 20.48], [-4.26, 11.82, 20.71], [-3.99, 5.83, 20.97], [-3.46, 3.37, 21.44], [-2.13, 10.76, 21.68], [-1.26, 1.7, 21.88], [-0.93, 7.38, 22.1], [0.95, 8.32, 22.44], [-2.44, 8.82, 22.58], [-4.43, 4.81, 22.68], [-7.84, 5.26, 22.77], [-5.94, 6.24, 23.12], [-2.58, 5.34, 23.32], [-0.57, 9.57, 23.55], [-3.41, 10.23, 23.81], [-2.77, 7.82, 24.38], [1.44, 8.38, 24.52], [-7.89, 6.16, 24.72], [-4.56, 5.08, 24.93], [-5.71, 12.75, 25.23], [-5.96, 6.55, 25.33], [-3.78, 9.23, 25.59], [-4.22, 3.04, 25.59], [-2.34, 3.9, 25.62], [-1.99, 9.9, 26.28], [3.15, 7.29, 26.22], [0.21, 7.96, 26.74], [-8.82, 7.66, 40.5], [2.93, 7.09, 39.42], [-1.92, 3.18, 38.22], [-0.2, 2.06, 37.04], [1.21, 8.21, 35.84], [-0.2, 2.06, 34.72], [-8.81, 7.65, 33.56], [2.93, 7.07, 32.48], [-1.78, 3.03, 31.23], [-0.09, 2.04, 29.64], [1.3, 8.19, 28.94], [0.62, 3.13, 27.58], [-5.38, 5.42, 40.5], [-3.96, 11.57, 39.42], [-8.81, 7.65, 38.22], [-7.09, 6.53, 37.04], [-5.68, 12.68, 35.84], [-7.09, 6.53, 34.72], [-5.37, 5.41, 33.56], [-3.92, 11.58, 32.46], [-8.87, 7.67, 31.21], [-7.08, 6.5, 29.95], [-5.74, 12.61, 29.15], [-7.63, 6.49, 27.55], [-1.93, 3.18, 40.5], [-0.52, 9.33, 39.42], [-5.36, 5.42, 38.22], [-3.65, 4.29, 37.04], [-2.24, 10.44, 35.84], [-3.65, 4.3, 34.72], [-1.92, 3.18, 33.56], [-0.5, 9.34, 32.45], [-5.4, 5.45, 31.19], [-3.62, 4.24, 30.27], [-2.14, 10.48, 28.56], [-3.48, 4.34, 28.01], [-6.73, 11.01, 40.5], [0.84, 3.74, 39.42], [0.17, 6.54, 38.22], [1.89, 5.41, 37.04], [-0.88, 4.86, 35.84], [1.89, 5.41, 34.72], [-6.73, 11.0, 33.56], [0.86, 3.73, 32.46], [0.12, 6.62, 31.25], [1.87, 5.41, 30.24], [-0.93, 4.88, 29.19], [1.81, 5.15, 27.94], [-3.29, 8.77, 40.5], [-6.05, 8.21, 39.42], [-6.72, 11.01, 38.22], [-5.0, 9.88, 37.04], [-7.77, 9.33, 35.84], [-5.0, 9.88, 34.72], [-3.28, 8.77, 33.56], [-6.04, 8.18, 32.43], [-6.64, 10.97, 31.28], [-4.8, 9.84, 30.28], [-7.5, 9.27, 29.18], [-4.97, 10.05, 28.03], [0.16, 6.54, 40.5], [-2.6, 5.98, 39.42], [-3.27, 8.77, 38.22], [-1.56, 7.65, 37.04], [-4.33, 7.09, 35.84], [-1.56, 7.65, 34.72], [0.17, 6.53, 33.56], [-2.6, 5.93, 32.46], [-3.09, 8.66, 31.22], [-1.47, 7.72, 29.81], [-4.26, 7.13, 28.73], [-1.23, 7.29, 27.55]], "largest_force_eV_per_A": 0.04}, "notes_on_the_results": {"warnings": ["The interface has rearranged, moving an atom of Si in YSi₂ by 1.4 Å. The work includes that, and another search could end elsewhere."]}, "run_times": ["structure search with the learned potential PET-MAD and D3 (240 atoms): 493 s on 16 vCPUs (Intel Xeon).", "r²SCAN+rVV10 potentials and edges of a bulk crystal in our DFT code (12 atoms): 13 s on 16 vCPUs (AMD EPYC).", "HSE06 band edges of a bulk crystal in our DFT code (12 atoms): 9 s on 16 vCPUs (AMD EPYC).", "r²SCAN+rVV10 relaxation of a slab in our DFT code, 3 runs (72 to 240 atoms): 48 to 1,444 s each on 16 vCPUs (AMD EPYC, Intel Xeon).", "r²SCAN+rVV10 single point of a slab in our DFT code (240 atoms): 921 s on 60 vCPUs (AMD EPYC).", "r²SCAN+rVV10 single point of a slab in our DFT code, 2 runs (72 to 168 atoms): 32 to 477 s each on 16 vCPUs (AMD EPYC)."]}